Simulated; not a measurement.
{"formula": "Ba5Ge2Te2", "space_group": "Cmce", "property": "orbital make-up of the electronic states", "method": {"name": "r²SCAN+rVV10, with Löwdin's projections of the states", "program": "our DFT code", "known_error": "In our tests on 61 crystals, our DFT code and VASP agreed within 0.05 eV on a centre and 1 point on a share nine times in ten, but another choice of orbitals often changes a share by 10 to 60% of itself, and typically moves a centre by 0.1 eV, or by 0.3 for an early metal's d and 0.7 for a metal's p."}, "notes": ["Our DFT code projects the states on free atoms' orbitals, made orthogonal by Löwdin's method, and our own script averages over energy, so counts and shares are approximate.", "A shell's centre is the mean energy of the middle 80% of its filled states, over all its element's atoms, and its marks are the means around their 10% and 90% points. Its count includes its share of the bonds, so a formally empty shell has one too.", "Energies are from the valence-band top, and states are counted down to −17 eV. A shell may have gaps between its marks, so its centre is a mean and needn't be a level. Weight in a distant band can pull a mark far out, and the centre too.", "The shares of the highest filled and the lowest empty state are means over any states that are degenerate with them. Those within 0.3 eV can differ, since a flatter band nearby can outweigh that state.", "The rest of the states lies in shells that aren't named, such as most elements' outer s, or in no orbital, as between the atoms. Most metals' empty p shells aren't projected on, so their neighbours' counts and shares take in part of that weight.", "The empty d shell of Ba is projected on for the shares, and not for the counts.", "The d shell of Ba is wide enough to take in part of the neighbours' states, so its weight in the filled states can be too high.", "These states are calculated without spin–orbit coupling, which would split Ba 5p and Te 5p.", "The remaining notes are on the crystal's structure and ground state.", "Without spin–orbit coupling, a narrow gap in r²SCAN+rVV10 of a compound of Sb, Te, Hg or Tl can be too wide as well as too narrow."], "values": {"filled_shells": {"Ba 5p": {"electrons_per_atom": 6.0, "centre_eV": -14.23, "lower_mark_eV": -14.6, "upper_mark_eV": -13.9}, "Ge 4s": {"electrons_per_atom": 1.7, "centre_eV": -7.42, "lower_mark_eV": -8.4, "upper_mark_eV": -6.3}, "Ge 4p": {"electrons_per_atom": 4.0, "centre_eV": -1.21, "lower_mark_eV": -3.7, "upper_mark_eV": -0.5}, "Te 5s": {"electrons_per_atom": 1.9, "centre_eV": -11.35, "lower_mark_eV": -12.4, "upper_mark_eV": -11.2}, "Te 5p": {"electrons_per_atom": 5.4, "centre_eV": -3.12, "lower_mark_eV": -3.7, "upper_mark_eV": -2.5}}, "shares_within_0.3_eV_of_the_valence_band_top_percent": {"Ge 4p": 56, "Ba 5d": 36, "Te 5p": 1, "the rest": 6}, "shares_within_0.3_eV_of_the_conduction_band_bottom_percent": {"Ba 5d": 83, "Ge 4p": 8, "Ge 4s": 1, "Te 5p": 1, "the rest": 7}, "shares_of_the_highest_filled_state_percent": {"Ge 4p": 61, "Ba 5d": 32, "Te 5p": 2, "the rest": 5}, "shares_of_the_lowest_empty_state_percent": {"Ba 5d": 82, "Ge 4p": 5, "Ge 4s": 1, "Te 5p": 1, "the rest": 11}}, "structure": {"cell": {"a": 17.398, "b": 8.875, "c": 8.884}, "sites": [["Ba", "4a", 0, 0, 0], ["Ba", "16g", 0.1322, 0.1714, 0.3307], ["Ge", "8f", 0, 0.1088, 0.6081], ["Te", "8d", 0.2042, 0, 0]], "relaxed_in": "r²SCAN+rVV10", "starting_structure": "a guess, made by putting other elements into another crystal's structure, and relaxing or resizing it with learned potentials"}, "ground_state": {"method": "r²SCAN+rVV10", "program": "our DFT code", "energy_above_hull_meV_per_atom": 0, "magnetic_order": "none"}, "notes_on_the_results": {"notes": ["The highest energy at which Ba 5p holds most of the states is −13.96 eV, and the next band begins 2.35 eV above that."]}, "run_times": {"this_property": ["Our DFT code, r²SCAN+rVV10 single point with density of states, 2 runs (18 atoms, 4×4×4 k-mesh, 7×7×7 k-mesh for the density of states): 93 s to 2.3 min each on 16 vCPUs (Intel Xeon).", "Of these, the runs added for the analysis of the shells (methods run: r²SCAN+rVV10) used 36 vCPU-minutes.", "Of these, the runs added for the analysis of the band edges (methods run: r²SCAN+rVV10) used 25 vCPU-minutes.", "A calculation may also rest on runs that weren't added for it."]}}